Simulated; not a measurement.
{"series": "Adsorption of OHx on fluorinated wurtzite ZnO(10-10), with 11.9 F per nm²", "what_changes": "the number of H", "about": "These values are gathered from the members' own records, and the series may have further members that aren't given here. A pair of members is compared in the methods that have both. The methods disagree on it if two put it in opposite orders, each by more than any stated margin, and it's otherwise too close to tell if one is within that margin. Signs are counted likewise. A percentage is null where the mean size is within the margin. Agreement between methods doesn't show that they're right.", "quantities": [{"quantity": "adsorption energy, in eV", "methods_and_checks": ["Plane-wave PAW DFT, with one adsorbate in a periodic slab's cell. A learned potential proposed the poses, r²SCAN+rVV10 relaxed the best, and the other functionals took its lowest structure, which they relaxed again on metals and left as it was elsewhere, so another form may be lower in them. Each value is for the lowest structure found in which the adsorbate stays whole, counted from the clean slab and the free adsorbate, and is negative for binding. A member that reacted in every start, or in effect in its lowest structure, is missing. Reactions weren't searched for and no barrier was calculated, so a member with no remark on a lower product may be only metastable too. Members can also differ in their cell, as each one's coverage shows, and unlike surfaces in their slab's thickness and in how fully they're ended."], "members": [{"member": "O", "note": "0.7 per nm²; O bonded to the surface's Zn at 1.98 Å, with 2 Zn–O bonds of the slab opened, reaching below the outermost atoms; counted from a metastable form of the clean slab; its class is unchecked against measurements", "r²SCAN+rVV10": -2.1, "rev-vdW-DF2": -2.33, "RPBE-D3": -1.94, "HSE06-D3": -1.85, "ωB97M-V": -2.0}, {"member": "OH", "note": "0.7 per nm²; O bonded to the surface's Zn at 2.01 Å, with 4 Zn–F and 1 Zn–O bonds of the slab opened, reaching below the outermost atoms; counted from a metastable form of the clean slab; its class is unchecked against measurements; its own record has a doubt", "r²SCAN+rVV10": -1.64, "rev-vdW-DF2": -1.67, "RPBE-D3": -1.46, "HSE06-D3": -0.6}, {"member": "H2O", "note": "0.7 per nm²; O bonded to the surface's Zn at 2.03 Å, hydrogen-bonded; counted from a metastable form of the clean slab; its class is unchecked against measurements", "r²SCAN+rVV10": -0.88, "rev-vdW-DF2": -0.7, "RPBE-D3": -0.66, "HSE06-D3": -0.73, "ωB97M-V": -0.75}], "agreement": {"margin": 0.05, "all methods": {"on_each_member's_sign": {"agree": 3, "disagree": 0}, "on_each_pair's_order": {"agree": 2, "disagree": 1}}, "rev-vdW-DF2 against r²SCAN+rVV10": {"on_each_member's_sign": {"agree": 3, "disagree": 0}, "on_each_pair's_order": {"agree": 3, "disagree": 0}, "mean_difference": -0.0267, "mean_absolute_difference_as_percent_of_the_mean_size": 9.5, "mean_absolute_difference_in_changes_between_members_as_percent_of_their_mean_size": 33.6}, "RPBE-D3 against r²SCAN+rVV10": {"on_each_member's_sign": {"agree": 3, "disagree": 0}, "on_each_pair's_order": {"agree": 3, "disagree": 0}, "mean_difference": 0.187, "mean_absolute_difference_as_percent_of_the_mean_size": 12.1, "mean_absolute_difference_in_changes_between_members_as_percent_of_their_mean_size": 4.9}, "HSE06-D3 against r²SCAN+rVV10": {"on_each_member's_sign": {"agree": 3, "disagree": 0}, "on_each_pair's_order": {"agree": 2, "disagree": 1}, "mean_difference": 0.48, "mean_absolute_difference_as_percent_of_the_mean_size": 31.2, "mean_absolute_difference_in_changes_between_members_as_percent_of_their_mean_size": 73.0}, "ωB97M-V against r²SCAN+rVV10": {"on_each_member's_sign": {"agree": 2, "disagree": 0}, "on_each_pair's_order": {"agree": 1, "disagree": 0}, "mean_difference": 0.115, "mean_absolute_difference_as_percent_of_the_mean_size": 7.7, "mean_absolute_difference_in_changes_between_members_as_percent_of_their_mean_size": 2.5}}}]}